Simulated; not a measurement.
{"material": "Pbcn CaB₂O₄(101) on Amm2 La₄O₄Se₃(100)", "family": "junctions of semiconductors and insulators", "design": {"substrate": "La4O4Se3", "film": "CaB2O4", "fit": 1}, "method": "One abrupt interface between two stoichiometric slabs in vacuum, at 0 K, with the film strained to the substrate. Indices are on the axes of each space group's standard setting. Each crystal was relaxed beforehand in r²SCAN+rVV10 in VASP. The learned potential PET-MAD ranked its faces and endings, and with D3 chose the arrangement, and but for magnetic metals and some other magnets set the film's thinning and inner displacements and each slab's far face, which DFT holds as they are. r²SCAN+rVV10 in our DFT code (PAW, 480 eV, dipole correction) relaxed up to 6 Å on each side of the interface, and the same atoms of each slab alone, for up to three pairs of endings. The values are those of the pair with the highest work of separation less the cost of its two cuts, which is the potential's less what the bare slabs gain in DFT. Band edges are those of the unstrained bulk crystals in HSE06, plus any spin–orbit shift from r²SCAN in VASP, lined up by the atoms' potentials in each slab's middle, and followed to the interface along any field there.", "check_against_measurements": {"summary": "The valence offsets were compared with published measurements on 103 pairs, whatever face was measured, and the conduction offsets on 40, many of them derived from measured gaps. They were 0.91 and 0.93 eV off (root mean square). Half of the valence offsets were within 0.38 eV, but 19 missed by over 1 eV, and the worst by 3.9 eV. Sorted afterwards, those with a face that is said to be made neutral by a partly filled plane, or with a warning of a field, did no better than predicting no change, and those with a gap of over 6 eV were about 1.2 eV off. The work and the dipole are unchecked. About a fifth of the library was added after this comparison: most of its magnets, ordered alloys and semimetals, every crystal of over 24 atoms, and those with Pr, Nd or a noble gas.", "properties": {"valence offset": {"bar": "missed, with a mean error in a change of 0.92 eV, against a bar of 0.35 and 1.76 for predicting no change", "least_change_taken_as_resolved": "0.95 eV"}, "conduction offset": {"bar": "missed, with a mean error in a change of 0.70 eV, against a bar of 0.35 and 1.42 for predicting no change", "least_change_taken_as_resolved": "0.95 eV"}}}, "known_limit": "Our DFT code often warns that a k-mesh, which is shifted off Γ, lacks the crystal's symmetry. For 107 bulk crystals with that warning, the HSE06 gaps were within 0.1 eV of VASP's. Its effect on the slabs is untested.", "warnings": ["Only those faces of CaB₂O₄ that have small cells were tried, so it may have one of lower energy.", "Nothing tests how far the two crystals would react in time, or whether this interface could be grown. Other faces, endings or oxygen contents can give very different values."], "caution": "Some of these results are doubtful; see the notes after them.", "substrate": {"formula": "La4O4Se3", "space_group": "Amm2", "lattice_lengths_A": [8.534, 4.092, 13.157], "face": "(100)", "cells_in_the_ending": 2, "outer_planes_before_relaxing": "LaOSe, La₂O₂ at 2.0 Å", "on_the_relaxed_bare_face": "each element's outermost atom lies at a depth of 0.0 Å for Se, 0.2 Å for O and 0.3 Å for La", "hse06_gap_eV": 2.23, "r2scan_rvv10_gap_without_spin_orbit_coupling_eV": 1.81, "spin_orbit_coupling_included": true, "bare_ionisation_energy_eV": 4.93, "bare_electron_affinity_eV": 2.7}, "film": {"formula": "CaB2O4", "space_group": "Pbcn", "lattice_lengths_A": [11.622, 4.276, 6.104], "face": "(101)", "cells_in_the_ending": 1, "outer_planes_before_relaxing": "O, BO at 0.4 Å, BO₂ at 0.9 Å, Ca₂ at 1.4 Å (the cut goes through a plane of BO₂, and leaves it partly filled, with BO)", "on_the_relaxed_bare_face": "each element's outermost atom lies at a depth of 0.0 Å for O, 0.3 Å for B and 1.5 Å for Ca", "note": "The lattice lengths are the unstrained crystal's, and the bare levels the strained film's.", "hse06_gap_eV": 7.22, "r2scan_rvv10_gap_without_spin_orbit_coupling_eV": 5.96, "spin_orbit_coupling_included": false, "bare_ionisation_energy_eV": 8.12, "bare_electron_affinity_eV": 0.9}, "fit": "1 cell of CaB₂O₄(101) on 2 of La₄O₄Se₃(100), with [010] along [010], in 53.8 Å² and 164 atoms; the film is strained by +0.2% and −4.3% in the plane and +1.9% along its normal", "values": {"valence_offset_eV": -2.37, "conduction_offset_eV": 2.62, "work_of_separation_J_per_m2": 0.94, "shortest_distance_across_A": 2.35, "interface_dipole_eV": 0.82, "alignment": "straddling (type I), with the lower conduction edge in La₄O₄Se₃ and the higher valence edge in La₄O₄Se₃"}, "standard_errors": {}, "definitions": {"valence_offset_eV": "The film's valence edge less the substrate's.", "conduction_offset_eV": "The film's conduction edge less the substrate's.", "work_of_separation_J_per_m2": "The energy to part the interface into two relaxed slabs, with the film still strained.", "shortest_distance_across_A": "The shortest distance between an atom of the substrate and one of the film.", "interface_dipole_eV": "How far joining raises the film's levels against the substrate's, from where a common vacuum level puts them."}, "search": ["the learned potential PET-MAD, with D3's dispersion, relaxed 32 placings, and has a work of separation of 1.02 J/m² for this one", "La₄O₄Se₃(100) is made neutral by a partly filled outer plane, and ends, before relaxing and in 2 cells of its face, in LaOSe, La₂O₂ at 2.0 Å", "CaB₂O₄ ends, before relaxing and in one cell of its face, in O, BO at 0.4 Å, BO₂ at 0.9 Å, Ca₂ at 1.4 Å (the cut goes through a plane of BO₂, and leaves it partly filled, with BO)"], "other_endings": [], "bonding": "shortest distance across 2.35 Å (Ca–O, the film's atom first); contacts within 1.17 times their covalent radii and 0.7 Å of both atoms' shortest: Ca–O 1.9 per nm² at 2.35 Å, O–La 3.7 per nm² at 2.41–2.93 Å, Ca–Se 1.9 per nm² at 3.03 Å", "structure": {"cell_A": [[4.092, 0.0, 0.0], [0.0, 13.157, 0.0], [0.0, 0.0, 60.48]], "symbols": "La Se O La La O O Se Se La O La O Se Se O O La La La O Se La O Se La La O O Se Se La O La O Se Se O O La La La O Se La O Se La La O O Se Se La O La O Se Se O O La La O La Se O O B O O B Ca Ca B O O B O O O O B O O B Ca Ca B O O B O O O O B O O B Ca Ca B O O B O O O O B O O B Ca Ca B O O B O O O O B O O B Ca Ca B O O B O O O O B O O B Ca Ca B O O B O O O O B O O B Ca Ca B O O B O O", "substrate_atoms": 66, "positions_from_the_learned_potential_A": [[2.04, 6.56, 7.93], [0.0, 4.23, 7.65], [4.09, 7.72, 7.88], [2.04, 2.47, 9.55], [4.09, 9.02, 9.81], [0.0, 1.4, 9.75], [2.05, 7.85, 9.86], [4.09, 4.76, 10.45], [2.05, 11.38, 10.56], [4.09, 0.33, 11.77], [2.05, 1.6, 11.84], [2.05, 6.71, 11.95], [4.09, 8.06, 11.93], [4.09, 4.71, 13.09], [2.05, 11.29, 13.09], [4.09, 1.18, 14.03], [2.05, 7.76, 14.03], [2.05, 2.44, 14.09], [0.0, 9.02, 14.09], [2.05, 6.58, 16.11], [2.05, 1.14, 16.11], [-0.0, 4.08, 16.11], [-0.0, 13.16, 16.11], [-0.0, 7.72, 16.11], [2.05, 10.66, 16.11], [2.05, 2.44, 18.13], [0.0, 9.02, 18.13], [4.09, 1.18, 18.19], [2.05, 7.76, 18.19], [4.09, 4.71, 19.13], [2.05, 11.29, 19.13], [-0.0, 0.24, 20.38], [2.05, 1.53, 20.38], [2.05, 6.82, 20.38], [4.09, 8.11, 20.38], [4.09, 4.71, 21.62], [2.05, 11.29, 21.62], [4.09, 1.18, 22.56], [2.05, 7.76, 22.56], [2.05, 2.44, 22.63], [0.0, 9.02, 22.63], [2.05, 6.58, 24.64], [2.05, 1.14, 24.64], [-0.0, 4.08, 24.64], [-0.0, 13.16, 24.64], [-0.0, 7.72, 24.64], [2.05, 10.66, 24.64], [2.05, 2.44, 26.66], [0.0, 9.02, 26.66], [4.09, 1.18, 26.73], [2.05, 7.76, 26.73], [4.09, 4.61, 27.76], [2.04, 11.3, 27.68], [4.09, 0.23, 28.85], [2.05, 1.52, 28.87], [2.05, 6.79, 28.91], [0.0, 8.09, 28.85], [0.01, 4.76, 30.22], [2.05, 11.21, 30.21], [0.0, 1.28, 30.96], [2.05, 7.8, 30.92], [2.05, 2.46, 31.17], [0.0, 8.8, 31.16], [2.04, 0.87, 32.87], [0.01, 12.82, 32.69], [2.06, 10.42, 33.12], [2.23, 5.4, 52.83], [0.43, 6.7, 52.12], [1.75, 6.57, 52.51], [2.47, 7.8, 52.38], [0.08, 11.45, 51.84], [3.76, 7.8, 51.86], [2.0, 10.17, 51.5], [2.06, 3.88, 51.35], [3.75, 12.49, 51.16], [0.02, 8.85, 51.1], [2.38, 12.64, 51.0], [1.69, 0.59, 50.6], [0.33, 0.35, 50.47], [4.04, 4.12, 50.25], [2.11, 1.82, 50.31], [1.72, 5.44, 49.62], [0.35, 5.28, 49.72], [3.76, 6.36, 49.21], [1.95, 10.19, 49.19], [2.4, 6.48, 49.04], [0.04, 8.85, 48.81], [3.98, 2.2, 48.84], [2.38, 11.17, 48.43], [1.96, 7.53, 48.37], [3.74, 11.26, 48.2], [0.34, 12.38, 47.78], [1.7, 12.17, 47.75], [2.07, 2.7, 47.51], [3.99, 0.41, 47.38], [0.29, 4.12, 47.16], [1.65, 3.88, 47.09], [2.33, 4.98, 46.61], [0.04, 8.76, 46.47], [3.7, 5.08, 46.43], [1.93, 7.41, 46.06], [2.07, 0.83, 46.06], [3.69, 9.74, 45.7], [0.04, 6.05, 45.64], [2.33, 9.84, 45.52], [1.64, 10.93, 45.04], [0.28, 10.69, 44.97], [3.98, 1.27, 44.73], [2.07, 12.12, 44.64], [1.67, 2.7, 44.4], [0.31, 2.46, 44.33], [3.72, 3.55, 43.85], [1.92, 7.34, 43.72], [2.35, 3.65, 43.67], [0.02, 5.99, 43.31], [3.98, 12.56, 43.31], [2.35, 8.31, 42.94], [1.92, 4.63, 42.89], [3.72, 8.42, 42.76], [0.31, 9.51, 42.28], [1.67, 9.27, 42.21], [2.07, 13.01, 41.98], [3.97, 10.7, 41.88], [0.29, 1.28, 41.65], [1.65, 1.04, 41.58], [2.33, 2.13, 41.1], [0.04, 5.91, 40.97], [3.7, 2.23, 40.92], [1.93, 4.56, 40.55], [2.07, 11.14, 40.55], [3.69, 6.89, 40.19], [0.04, 3.2, 40.13], [2.33, 7.0, 40.01], [1.64, 8.09, 39.53], [0.28, 7.85, 39.46], [3.98, 11.62, 39.22], [2.07, 9.28, 39.16], [1.66, 13.08, 38.91], [0.31, 12.81, 38.83], [3.71, 0.74, 38.31], [1.99, 4.51, 38.19], [2.35, 0.87, 38.17], [0.02, 3.2, 37.75], [3.99, 9.7, 37.87], [2.42, 5.56, 37.52], [1.93, 1.87, 37.39], [3.76, 5.62, 37.2], [0.37, 6.74, 36.81], [1.72, 6.67, 37.08], [2.09, 10.08, 36.54], [4.06, 7.87, 36.22], [0.29, 11.49, 36.29], [1.65, 11.29, 36.24], [2.33, 12.48, 36.0], [0.02, 3.19, 35.21], [3.68, 12.54, 35.75], [1.98, 1.75, 35.07], [2.08, 8.16, 35.16], [3.75, 3.91, 34.14], [0.02, 0.37, 34.97], [2.42, 3.81, 33.67], [1.68, 5.04, 33.72], [0.38, 4.73, 33.31], [2.1, 6.21, 34.1]], "relaxed_positions_A": [[2.04, 6.56, 7.93], [0.0, 4.23, 7.65], [4.09, 7.72, 7.88], [2.04, 2.47, 9.55], [4.09, 9.02, 9.81], [0.0, 1.4, 9.75], [2.05, 7.85, 9.86], [4.09, 4.76, 10.45], [2.05, 11.38, 10.56], [4.09, 0.33, 11.77], [2.05, 1.6, 11.84], [2.05, 6.71, 11.95], [4.09, 8.06, 11.93], [4.09, 4.71, 13.09], [2.05, 11.29, 13.09], [4.09, 1.18, 14.03], [2.05, 7.76, 14.03], [2.05, 2.44, 14.09], [0.0, 9.02, 14.09], [2.05, 6.58, 16.11], [2.05, 1.14, 16.11], [0.0, 4.08, 16.11], [0.0, 13.16, 16.11], [0.0, 7.72, 16.11], [2.05, 10.66, 16.11], [2.05, 2.44, 18.13], [0.0, 9.02, 18.13], [4.09, 1.18, 18.19], [2.05, 7.76, 18.19], [4.09, 4.71, 19.13], [2.05, 11.29, 19.13], [0.0, 0.24, 20.38], [2.05, 1.53, 20.38], [2.05, 6.82, 20.38], [4.09, 8.11, 20.38], [4.09, 4.71, 21.62], [2.05, 11.29, 21.62], [4.09, 1.18, 22.56], [2.05, 7.76, 22.56], [2.05, 2.44, 22.63], [0.0, 9.02, 22.63], [2.05, 6.58, 24.64], [2.05, 1.14, 24.64], [0.0, 4.08, 24.64], [0.0, 13.16, 24.64], [0.0, 7.72, 24.64], [2.05, 10.66, 24.64], [2.05, 2.44, 26.66], [0.0, 9.02, 26.66], [4.09, 1.18, 26.73], [2.05, 7.76, 26.73], [4.09, 4.61, 27.78], [2.04, 11.31, 27.7], [4.09, 0.26, 28.86], [2.04, 1.54, 28.9], [2.05, 6.81, 28.93], [-0.0, 8.11, 28.87], [0.0, 4.77, 30.24], [2.05, 11.25, 30.22], [-0.01, 1.3, 30.99], [2.04, 7.85, 30.95], [2.04, 2.45, 31.17], [-0.0, 8.85, 31.16], [2.03, 0.88, 32.91], [0.01, 12.83, 32.7], [2.06, 10.43, 33.18], [2.25, 5.37, 52.86], [0.45, 6.67, 52.16], [1.77, 6.54, 52.55], [2.49, 7.78, 52.42], [0.1, 11.42, 51.87], [3.78, 7.77, 51.9], [2.02, 10.14, 51.53], [2.08, 3.85, 51.38], [3.77, 12.46, 51.19], [0.04, 8.82, 51.13], [2.4, 12.61, 51.03], [1.71, 0.56, 50.63], [0.36, 0.32, 50.51], [4.06, 4.09, 50.28], [2.14, 1.8, 50.34], [1.74, 5.41, 49.66], [0.37, 5.26, 49.75], [3.78, 6.33, 49.24], [1.98, 10.16, 49.22], [2.42, 6.45, 49.07], [0.06, 8.82, 48.84], [4.0, 2.17, 48.87], [2.41, 11.15, 48.46], [1.98, 7.5, 48.4], [3.77, 11.23, 48.23], [0.36, 12.35, 47.82], [1.72, 12.14, 47.79], [2.09, 2.67, 47.55], [4.01, 0.38, 47.42], [0.31, 4.09, 47.19], [1.67, 3.85, 47.12], [2.36, 4.95, 46.64], [0.06, 8.73, 46.51], [3.72, 5.05, 46.46], [1.96, 7.38, 46.09], [2.09, 0.8, 46.09], [3.72, 9.71, 45.73], [0.06, 6.02, 45.67], [2.35, 9.81, 45.55], [1.67, 10.9, 45.07], [0.3, 10.66, 45.0], [4.0, 1.24, 44.76], [2.1, 12.09, 44.67], [1.69, 2.67, 44.43], [0.33, 2.43, 44.36], [3.74, 3.52, 43.88], [1.94, 7.31, 43.76], [2.37, 3.63, 43.7], [0.04, 5.96, 43.34], [4.0, 12.53, 43.34], [2.37, 8.28, 42.97], [1.94, 4.61, 42.92], [3.74, 8.39, 42.79], [0.34, 9.48, 42.31], [1.7, 9.24, 42.24], [2.1, 12.98, 42.01], [4.0, 10.67, 41.92], [0.31, 1.25, 41.68], [1.67, 1.01, 41.61], [2.36, 2.1, 41.14], [0.06, 5.88, 41.0], [3.72, 2.2, 40.95], [1.96, 4.53, 40.59], [2.09, 11.11, 40.59], [3.72, 6.86, 40.22], [0.06, 3.18, 40.17], [2.35, 6.97, 40.05], [1.67, 8.06, 39.56], [0.3, 7.82, 39.49], [4.0, 11.59, 39.25], [2.09, 9.26, 39.2], [1.68, 13.07, 38.98], [0.33, 12.79, 38.87], [3.73, 0.71, 38.33], [2.0, 4.51, 38.23], [2.36, 0.85, 38.21], [0.04, 3.19, 37.77], [4.0, 9.67, 37.89], [2.43, 5.56, 37.55], [1.94, 1.85, 37.44], [3.77, 5.61, 37.21], [0.38, 6.73, 36.85], [1.73, 6.68, 37.14], [2.09, 10.06, 36.59], [4.06, 7.86, 36.26], [0.28, 11.45, 36.3], [1.65, 11.26, 36.27], [2.32, 12.46, 36.06], [0.04, 3.17, 35.31], [3.67, 12.51, 35.78], [1.97, 1.7, 35.11], [2.09, 8.16, 35.19], [3.75, 3.88, 34.23], [0.02, 0.35, 35.01], [2.43, 3.77, 33.76], [1.69, 5.0, 33.82], [0.39, 4.7, 33.41], [2.12, 6.16, 34.23]], "largest_force_eV_per_A": 0.066}, "notes_on_the_results": {"warnings": ["La₄O₄Se₃'s bare levels, and so the dipole, are those of its partly filled plane, and may be far from a real surface's. So may the line-up, where the crystals hardly bond.", "CaB₂O₄'s bare levels, and so the dipole, are those of its partly filled plane, and may be far from a real surface's. So may the line-up, where the crystals hardly bond."]}, "run_times": ["structure search with the learned potential PET-MAD and D3 (164 atoms): 668 s on 16 vCPUs (AMD EPYC).", "r²SCAN+rVV10 potentials and edges of a bulk crystal in our DFT code, 2 runs (11 to 28 atoms): 9 s each on 16 vCPUs (AMD EPYC).", "HSE06 band edges of a bulk crystal in our DFT code (11 atoms): 18 s on 16 vCPUs (AMD EPYC).", "HSE06 band edges of a bulk crystal in our DFT code (28 atoms): 10 s on 60 vCPUs (AMD EPYC).", "r²SCAN+rVV10 relaxation of a slab in our DFT code, 3 runs (66 to 164 atoms): 50 to 1,052 s each on 16 vCPUs (AMD EPYC, Intel Xeon).", "r²SCAN+rVV10 single point of a slab in our DFT code, 3 runs (66 to 164 atoms): 66 to 366 s each on 16 vCPUs (Intel Xeon)."]}